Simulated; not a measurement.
{"subject": "a clean grain boundary", "material": "WSi2 (C11b)", "boundary": "(433) twin boundary", "method": "Plane-wave PAW DFT in our DFT code, at 0 K, without vibrations or spin–orbit coupling. The cell is a periodic bicrystal of 114 atoms, with two equivalent boundaries about 12 Å apart. r²SCAN relaxed its atoms (to 0.01 eV/Å, from a shaken start in place of the program's test for saddles) and its third vector, with the other two held at r²SCAN's bulk lattice. The boundary's energy is the bicrystal's excess over the perfect crystal, on the same k-points in the plane. The work of separation is the energy to part one boundary into two faces in the same repeat, so it has no plastic work and no larger reconstruction. The faces are as the cut leaves them, and may keep part of the boundary. r²SCAN relaxed the faces on a coarser mesh, and their energy is on the bicrystal's. The values in PBEsol and RPBE are single points on r²SCAN's structures, scaled evenly to each method's own bulk volume. The bicrystal's mesh has 54 k-points, a Gaussian smearing of 0.15 eV is extrapolated to none, and the smooth cutoff's middle is 450 eV in r²SCAN, 450 eV in PBEsol and 450 eV in RPBE. The search for lower electronic states was on for these energies.", "search": "Potentials only proposed the structures. 596 trials, many with annealing, varied the grains' slide and the boundary's number of atoms, in repeats of up to 2 coincidence cells, at the crystal's own composition. Most ran on the learned potential NEP89, and the learned potential PET-MAD ranked the best. The first two searches, which were independent, ended on the same energy. r²SCAN relaxed 4 candidates, and this is the lowest that ended soundly, or the simplest within 0.003 J/m² plus 0.7% of it. The cut is the weakest that the potential found among 102 flat and wavy ones.", "lab_check": "Our energies of conducting compounds' boundaries have no lab check, as we found no usable measurement.", "our_tests": "These are of samples from all our crystals. Of 62 boundaries searched again, about three times as long and from other seeds, 4 fell by 3 to 5% in energy and no other by over 1%. In 30, grains 1.7 times as thick changed the energy by 1.3% on average (at most 6.5%), and the excess volume by 0.03 Å (10% of its mean). Relaxing 13 again, with no symmetry and the program's own tolerances and test for saddles, left 12 within 0.5%, while one grain of the other transformed. On six, VASP's r²SCAN was within 3% of our DFT code's in the work of separation, and in the energy within 4%, or 0.003 J/m² for a twin of 0.02.", "doubts": ["Its work of separation is an upper bound, as a larger repeat or a further search may find a weaker cut."], "geometry": {"relation": "The upper grain is the lower one turned by 180° about the boundary's normal.", "disorientation_deg": 32, "lower_grain's_directions": {"x": "[01-1]"}, "r²SCAN_lattice_constants_A": [3.212, 3.212, 7.804], "in_series": ["twins by 180° about the boundary's normal"]}, "boundary_energy_J_m2": {"r²SCAN": 1.852, "PBEsol": 1.805, "RPBE": 1.616}, "work_of_separation_J_m2": {"r²SCAN": 3.31, "PBEsol": 3.66, "RPBE": 2.86}, "agreement": "The methods agree on the sign of the boundary's energy, and span 13% of r²SCAN's value. The methods agree on the sign of the work of separation, and span 24% of r²SCAN's value.", "r²SCAN_form": {"about": "A bond joins unlike atoms within 3.27 Å, so any between like atoms go uncounted. An atom is disturbed if its nearest shells, of twelve or more atoms, lie, as a root mean square, over a tenth of the shortest bond from their places in either grain. A hole's radius is the distance from its middle to the nearest nucleus. Counts are for one boundary.", "excess_volume_A3_per_A2": 0.25, "repeat_in_coincidence_cells": 1, "repeat's_area_A2": 64.5, "the_boundary's_plane_is": "no mirror or glide plane", "disturbed_atoms_per_nm2": 37.2, "net_bonds_missing_per_nm2": 12.4, "bonds_cut_in_separation_per_nm2": 15.5, "shortest_distances_A": {"bicrystal": {"Si–Si": 2.44, "Si–W": 2.41, "W–W": 3.02}, "bulk": {"Si–Si": 2.58, "Si–W": 2.61, "W–W": 3.21}}, "roomiest_hole's_radius_A": {"bicrystal": 2.12, "bulk": 1.74}}, "r²SCAN_sites": {"about": "The 12 most disturbed of the boundary's unlike sites, and then the bulk's.", "columns": ["element", "height_over_the_boundary_A", "in_each_repeat", "bonds", "shortest_bond_A", "mean_bond_A", "voronoi_volume_A3", "bader_charge_e"], "rows": [["Si", -0.46, 1, 4, 2.54, 2.57, 14.6, -0.05], ["Si", 0.7, 1, 4, 2.41, 2.48, 13.2, -0.08], ["Si", 0.75, 1, 4, 2.46, 2.51, 13.3, -0.12], ["W", -0.4, 1, 8, 2.46, 2.53, 14.0, 0.07], ["W", 0.7, 1, 8, 2.43, 2.5, 12.9, -0.07], ["Si", -0.38, 1, 4, 2.54, 2.58, 14.3, -0.14], ["W", 1.17, 1, 9, 2.47, 2.65, 15.0, 0.17], ["Si", -1.56, 1, 5, 2.59, 2.73, 14.2, -0.03], ["W", -1.57, 1, 10, 2.51, 2.66, 14.2, 0.21], ["Si", -1.54, 1, 5, 2.48, 2.63, 14.3, -0.03], ["Si", 1.76, 1, 5, 2.56, 2.62, 13.5, -0.07], ["Si", -0.95, 1, 5, 2.43, 2.58, 14.1, -0.02], ["W", "bulk", null, 10, 2.61, 2.61, 13.4, 0.1], ["Si", "bulk", null, 5, 2.61, 2.61, 13.4, -0.05]]}, "r²SCAN_other_forms": [{"repeat_in_coincidence_cells": 2, "boundary_energy_J_m2": 2.028, "excess_volume_A3_per_A2": 0.33}, {"repeat_in_coincidence_cells": 1, "boundary_energy_J_m2": 2.034, "excess_volume_A3_per_A2": 0.26}], "r²SCAN_structure": {"about": "The relaxed bicrystal, in Cartesian Å. One boundary lies at z = 12.10, and the other at about 0.", "cell": [[8.439, 0.0, 0.0], [-1.775, 7.648, 0.0], [0.0, 0.0, 24.192]], "atoms": ["W -0.37 6.96 0.70", "Si 0.23 4.47 0.70", "Si 0.93 1.81 0.75", "Si 7.53 0.12 1.02", "Si 6.36 5.20 1.11", "W 7.03 2.68 1.17", "W 3.91 5.98 1.72", "Si 4.55 3.47 1.72", "Si 5.08 0.86 1.76", "Si 1.50 6.76 2.33", "Si 2.13 4.20 2.40", "W 2.72 1.68 2.43", "Si -0.91 7.55 3.06", "Si 0.28 2.42 3.07", "W -0.29 4.96 3.10", "Si 6.33 3.19 3.61", "Si 5.73 5.76 3.63", "W 6.89 0.64 3.64", "W 3.94 3.99 4.25", "Si 3.33 6.51 4.26", "Si 4.52 1.43 4.27", "Si 2.12 2.20 4.87", "W 0.92 7.30 4.89", "Si 1.51 4.75 4.90", "W -0.31 2.95 5.54", "Si -0.89 5.52 5.54", "Si 0.27 0.42 5.54", "Si 6.32 1.18 6.13", "Si 5.72 3.74 6.14", "W 5.13 6.29 6.14", "W 3.92 1.95 6.74", "Si 3.34 4.50 6.76", "Si 2.72 7.06 6.76", "W 0.92 5.28 7.37", "Si 1.50 2.72 7.38", "Si 2.10 0.17 7.40", "Si 7.53 3.50 8.00", "W 8.11 0.93 8.02", "Si 6.94 6.04 8.04", "W 5.14 4.28 8.63", "Si 5.72 1.72 8.68", "Si 4.55 6.81 8.68", "Si 3.30 2.49 9.22", "Si 2.71 5.04 9.22", "W 2.10 7.59 9.26", "W 0.92 3.26 9.75", "Si 1.46 0.72 9.88", "Si 0.32 5.77 10.00", "W 6.37 6.56 10.53", "Si 7.01 4.05 10.53", "Si 7.63 1.59 10.55", "W 5.03 2.26 11.07", "Si 4.45 4.72 11.09", "Si 3.84 7.26 11.15", "Si 2.61 3.05 11.64", "W 2.15 5.55 11.69", "Si 3.26 0.35 11.72", "W 7.03 0.69 12.79", "Si 6.43 3.18 12.80", "Si 5.73 5.83 12.84", "Si -0.86 7.53 13.11", "Si 0.31 2.45 13.20", "W -0.37 4.97 13.26", "W 2.75 1.67 13.82", "Si 2.12 4.18 13.82", "Si 1.59 6.78 13.86", "Si 5.16 0.89 14.43", "Si 4.53 3.45 14.50", "W 3.94 5.97 14.53", "Si 7.57 0.10 15.16", "Si 6.38 5.22 15.17", "W 6.96 2.68 15.19", "Si 0.33 4.45 15.71", "Si 0.93 1.89 15.72", "W -0.22 7.01 15.73", "W 2.72 3.66 16.35", "Si 3.34 1.13 16.35", "Si 2.15 6.22 16.36", "Si 4.54 5.45 16.97", "W 5.74 0.34 16.98", "Si 5.16 2.90 16.99", "W 6.97 4.69 17.63", "Si 7.56 2.13 17.63", "Si 6.39 7.23 17.64", "Si 0.34 6.47 18.23", "Si 0.95 3.91 18.23", "W 1.53 1.36 18.24", "W 2.75 5.69 18.84", "Si 3.32 3.15 18.85", "Si 3.94 0.59 18.85", "W 5.75 2.36 19.46", "Si 5.17 4.93 19.47", "Si 4.56 7.48 19.50", "Si -0.87 4.15 20.10", "W -1.44 6.72 20.11", "Si -0.28 1.60 20.13", "W 1.52 3.37 20.72", "Si 0.94 5.93 20.77", "Si 2.11 0.83 20.77", "Si 3.37 5.16 21.32", "Si 3.95 2.60 21.32", "W 4.57 0.05 21.36", "W 5.74 4.39 21.85", "Si 5.20 6.93 21.98", "Si 6.34 1.88 22.10", "W 0.30 1.09 22.62", "Si -0.34 3.60 22.63", "Si -0.96 6.06 22.65", "W 1.63 5.39 23.16", "Si 2.21 2.93 23.19", "Si 2.82 0.39 23.24", "Si 4.05 4.60 23.74", "W 4.51 2.10 23.79", "Si 3.40 7.30 23.81"]}, "run_times": ["search for the boundary's low forms, on the learned potential NEP89 (in LAMMPS) and the learned potential PET-MAD, 2 runs: 459 to 786 s each on 16 vCPUs (AMD EPYC).", "r²SCAN relaxation of the bulk, in our DFT code (3 atoms): 136 s on 16 vCPUs (AMD EPYC).", "r²SCAN relaxation of one form of the boundary, with single points of it and of the perfect crystal, in our DFT code, 3 runs (114 atoms): 445 to 517 s each on 16 vCPUs (AMD EPYC, Intel Xeon).", "r²SCAN relaxation of one form of the boundary, with single points of it and of the perfect crystal, in our DFT code (228 atoms): 374 s on 32 vCPUs (AMD EPYC).", "r²SCAN single points of the bicrystal and the perfect crystal, in our DFT code, 3 runs (114 to 228 atoms): 595 to 1,465 s each on 32 vCPUs (AMD EPYC, Intel Xeon).", "search for the weakest cut, on the learned potential PET-MAD (114 atoms): 234 s on 16 vCPUs (AMD EPYC).", "r²SCAN relaxation and single point of the cleaved cell, in our DFT code (114 atoms): 849 s on 32 vCPUs (AMD EPYC).", "PBEsol relaxation of the bulk, in our DFT code (3 atoms): 106 s on 16 vCPUs (AMD EPYC).", "PBEsol single points of the bicrystal and the perfect crystal, in our DFT code (114 atoms): 414 s on 16 vCPUs (AMD EPYC).", "PBEsol single point of the cleaved cell, in our DFT code (114 atoms): 360 s on 32 vCPUs (Intel Xeon).", "RPBE relaxation of the bulk, in our DFT code (3 atoms): 105 s on 16 vCPUs (AMD EPYC).", "RPBE single points of the bicrystal and the perfect crystal, in our DFT code (114 atoms): 492 s on 16 vCPUs (Intel Xeon).", "RPBE single point of the cleaved cell, in our DFT code (114 atoms): 277 s on 32 vCPUs (AMD EPYC)."]}